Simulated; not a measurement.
{"title": "Ordered monolayers of R–PO(OH)₂ (R = pentafluorophenyl) on bare Au(111)", "method": "Plane-wave PAW DFT in VASP 6.6.1, at 0 K with no vibrations. rev-vdW-DF2 relaxed the structures, and r²SCAN+rVV10, optB88-vdW and BEEF-vdW are single points on those. The three vdW-DFs use VASP's recommended PAW datasets at 500 eV, and r²SCAN+rVV10 harder ones at 600 eV. The single points have real-space projectors, a dipole correction and on a metal a finer mesh of k-points than the relaxations. Smearing is Gaussian, of 0.15 eV on a metal and otherwise 0.03, and energies are extrapolated to none. At each density, rigid molecules with extended chains were packed from random starts, the learned potential PET-MAD-S with D3 relaxed and varied the best of those, and DFT relaxed the lowest few. The free molecule is the lowest of up to four conformers, with its chain extended. A second search on the potential began from the lowest arrangements of the heads and their protons that it had found with ethyl tails.", "known_errors": "This kind of calculation missed our marks against measured monolayers, each of which was compared at its measured density, or else at the one with the lowest energy per molecule. For 33 layers the change of work function was off by 0.5 to 0.6 eV (69 to 87%, by the functional), mostly too negative, which is about as poor as guessing one value. Only 8 of those were measured from a clean face, and there rev-vdW-DF2 was off by 0.4 eV (56%). The tilts of 22 were off by 23° (109%), mostly too large. The thicknesses of 13 were off by 18%, and the densities of 18 by 19%, both mostly too small. The energies are unchecked. A second, harder search of 55 random layers found a packing over 0.1 eV lower for 3 of them, by up to 0.3 eV (16%). It moved their changes of work function, which depend strongly on the packing, by about 0.14 eV (12%) on average, and by up to 1.6 eV. Finer k-points moved 16 layers' energies by at most 0.02 eV (0.3% on average). The layer is a perfect crystal with at most three molecules in its cell, on a flat face. So small a cell can space the heads unevenly, which overstates a layer's crowding. A real layer has disordered chains, domains and pinholes, and may rebuild the face, as thiolates do on Cu, Ag and Au by binding adatoms. The search started from the stated form of the head, with acidic protons free to move, so another form may be lower. No barrier to forming the layer, or to its falling apart, was calculated. The energies leave out the entropy that a gas loses on binding, and any solvent, so they don't by themselves say which density forms. ", "face": {"name": "bare Au(111)", "made": "The slab was cut from the bulk crystal, with 4 atomic layers. The lowest 2 are held at the bulk's places. It keeps the lattice constants of r²SCAN+rVV10, and was relaxed again in each layer's own cell.", "caveat": "The slab lacks the real face's herringbone reconstruction."}, "molecule": {"formula": "C₆H₂F₅O₃P", "smiles": "OP(=O)(O)c1c(F)c(F)c(F)c(F)c1F", "R": "pentafluorophenyl"}, "equation": "R–PO(OH)₂ → RPO₃H* + ½ H₂", "notation": "* marks what is on the face, and a negative energy is downhill from the clean face and the gas. A tilt is from the face's normal, and the thickness runs from the clean face's highest atom to each molecule's highest, both other than H, and is averaged over the cell's molecules. The change of work function is that of the vacuum level over the face, against that under the slab.", "layers": [{"molecules_per_nm²": 3.92, "area_per_molecule_Å²": 25.5, "molecules_in_the_cell": 2, "k_points": "4×9", "energy_of_the_equation_per_molecule_eV": {"rev-vdW-DF2": -0.79, "r²SCAN+rVV10": -1.04, "optB88-vdW": -1.09, "BEEF-vdW": -0.34}, "energy_per_area_in_rev-vdW-DF2_eV_per_nm²": -3.1, "change_of_work_function_eV": {"rev-vdW-DF2": 0.57, "r²SCAN+rVV10": 0.68, "optB88-vdW": 0.63, "BEEF-vdW": 0.85}, "work_function_of_the_clean_slab_eV": {"rev-vdW-DF2": 5.49, "r²SCAN+rVV10": 5.3, "optB88-vdW": 5.51, "BEEF-vdW": 5.39}, "tilt_of_each_tail_degrees": [11, 14], "thickness_Å": 8.6, "each_molecule's_bonds_to_the_face_Å": ["O–Au 2.26, O–Au 2.41", "O–Au 2.25, O–Au 2.34"], "packings_relaxed_with_the_potential": 236, "DFT's_other_packings_above_it_eV_per_molecule": [0.03, 0.04]}, {"molecules_per_nm²": 3.43, "area_per_molecule_Å²": 29.1, "molecules_in_the_cell": 2, "k_points": "4×8", "energy_of_the_equation_per_molecule_eV": {"rev-vdW-DF2": -0.74, "r²SCAN+rVV10": -0.96, "optB88-vdW": -1.02, "BEEF-vdW": -0.32}, "energy_per_area_in_rev-vdW-DF2_eV_per_nm²": -2.5, "change_of_work_function_eV": {"rev-vdW-DF2": 0.66, "r²SCAN+rVV10": 0.76, "optB88-vdW": 0.74, "BEEF-vdW": 0.92}, "work_function_of_the_clean_slab_eV": {"rev-vdW-DF2": 5.47, "r²SCAN+rVV10": 5.28, "optB88-vdW": 5.49, "BEEF-vdW": 5.37}, "tilt_of_each_tail_degrees": [1, 28], "thickness_Å": 8.5, "each_molecule's_bonds_to_the_face_Å": ["O–Au 2.40, O–Au 2.41", "O–Au 2.21, O–Au 2.27"], "packings_relaxed_with_the_potential": 236, "DFT's_other_packings_above_it_eV_per_molecule": [0.0, 0.02, 0.03]}, {"molecules_per_nm²": 2.75, "area_per_molecule_Å²": 36.4, "molecules_in_the_cell": 1, "k_points": "6×9", "energy_of_the_equation_per_molecule_eV": {"rev-vdW-DF2": -0.63, "r²SCAN+rVV10": -0.83, "optB88-vdW": -0.84, "BEEF-vdW": -0.23}, "energy_per_area_in_rev-vdW-DF2_eV_per_nm²": -1.7, "change_of_work_function_eV": {"rev-vdW-DF2": 0.56, "r²SCAN+rVV10": 0.65, "optB88-vdW": 0.63, "BEEF-vdW": 0.8}, "work_function_of_the_clean_slab_eV": {"rev-vdW-DF2": 5.48, "r²SCAN+rVV10": 5.28, "optB88-vdW": 5.49, "BEEF-vdW": 5.37}, "tilt_of_each_tail_degrees": [21], "thickness_Å": 8.5, "each_molecule's_bonds_to_the_face_Å": ["O–Au 2.26, O–Au 2.40"], "packings_relaxed_with_the_potential": 181, "DFT's_other_packings_above_it_eV_per_molecule": [0.04, 0.1]}], "between_the_densities": {"molecules_per_nm²_with_the_lowest_energy_per_molecule": {"rev-vdW-DF2": 3.92, "r²SCAN+rVV10": 3.92, "optB88-vdW": 3.92, "BEEF-vdW": 3.92}, "one_density_is_within_0.05_eV_of_the_lowest_in_every_method": true, "energy_of_each_added_molecule_eV": {"from 2.75 to 3.43 per nm²": {"rev-vdW-DF2": -1.2, "r²SCAN+rVV10": -1.5, "optB88-vdW": -1.8, "BEEF-vdW": -0.7}, "from 3.43 to 3.92 per nm²": {"rev-vdW-DF2": -1.2, "r²SCAN+rVV10": -1.6, "optB88-vdW": -1.6, "BEEF-vdW": -0.5}}, "note": "An added molecule's energy is a small difference between two layers, which magnifies their errors several times."}, "structure_of_one_layer": {"molecules_per_nm²": 3.92, "cell_Å": [[-2.899, 10.044, 0.0], [-4.349, -2.511, 0.0], [0.0, 0.0, 36.0]], "atoms_Å": ["Au -2.90 6.70 1.00 held", "Au -5.80 3.35 3.37 held", "Au -4.36 2.55 5.76", "Au -2.93 1.77 8.12", "Au -5.80 6.70 1.00 held", "Au -4.35 5.86 3.37 held", "Au -2.91 5.04 5.78", "Au -1.47 4.25 8.16", "Au -1.45 4.18 1.00 held", "Au -4.35 0.84 3.37 held", "Au -2.91 0.03 5.78", "Au -1.46 -0.81 8.11", "Au -4.35 4.18 1.00 held", "Au -2.90 3.35 3.37 held", "Au -1.45 2.56 5.77", "Au -4.35 -0.78 8.14", "Au -4.35 -0.84 1.00 held", "Au -2.90 -1.67 3.37 held", "Au -4.35 7.57 5.73", "Au -2.92 6.78 8.12", "Au -2.90 1.67 1.00 held", "Au -1.45 0.84 3.37 held", "Au -0.02 0.05 5.74", "Au -5.81 6.75 8.10", "Au -1.45 -0.84 1.00 held", "Au -2.90 8.37 3.37 held", "Au -5.81 5.05 5.74", "Au -4.37 4.29 8.16", "O -0.39 6.93 10.54", "P -1.31 5.81 11.01", "O -1.15 4.44 10.39", "O -2.82 6.33 10.83", "C -1.09 5.60 12.81", "C -0.52 6.58 13.63", "F -0.11 7.76 13.12", "C -0.33 6.39 15.00", "F 0.25 7.35 15.75", "C -0.71 5.19 15.59", "F -0.53 5.00 16.91", "C -1.30 4.20 14.81", "F -1.69 3.04 15.38", "C -1.48 4.41 13.45", "F -2.07 3.41 12.75", "H -3.53 5.61 10.88", "O -3.10 11.71 10.48", "P -4.08 10.64 10.95", "O -3.97 9.25 10.33", "O -5.56 11.22 10.77", "C -3.81 10.40 12.73", "C -4.83 10.38 13.68", "F -6.12 10.57 13.33", "C -4.58 10.18 15.04", "F -5.60 10.19 15.92", "C -3.27 9.96 15.47", "F -3.01 9.77 16.77", "C -2.23 9.96 14.54", "F -0.96 9.78 14.97", "C -2.51 10.17 13.19", "F -1.47 10.17 12.33", "H -6.30 10.53 10.81"]}, "run_times": ["rev-vdW-DF2 relaxation of a molecule in VASP, with the learned potential PET-MAD-S choosing the steps, 3 runs (17 atoms): 539 to 805 s each on 32 vCPUs (AMD EPYC).", "single points of a molecule in VASP, in rev-vdW-DF2, optB88-vdW, BEEF-vdW (17 atoms): 425 s on 32 vCPUs (AMD EPYC).", "single points of a molecule in VASP, in r²SCAN+rVV10 (17 atoms): 292 s on 32 vCPUs (AMD EPYC).", "rev-vdW-DF2 relaxation of a molecule in VASP, with the learned potential PET-MAD-S choosing the steps (2 atoms): 160 s on 8 vCPUs (AMD EPYC).", "single points of a molecule in VASP, in rev-vdW-DF2, optB88-vdW, BEEF-vdW (2 atoms): 206 s on 8 vCPUs (AMD EPYC).", "single points of a molecule in VASP, in r²SCAN+rVV10 (2 atoms): 183 s on 8 vCPUs (AMD EPYC).", "search over packings with the learned potential PET-MAD-S and D3, 12 runs (52 to 64 atoms): 155 to 417 s each on 32 vCPUs (AMD EPYC, Intel Xeon).", "rev-vdW-DF2 relaxation in VASP, with the learned potential PET-MAD-S choosing the steps, 7 runs (60 to 64 atoms): 596 to 3,024 s each on 32 vCPUs (AMD EPYC, Intel Xeon).", "rev-vdW-DF2 relaxation in VASP, with the learned potential PET-MAD-S choosing the steps, 12 runs (20 to 36 atoms): 412 to 1,547 s each on 16 vCPUs (AMD EPYC, Intel Xeon).", "single points in VASP, in rev-vdW-DF2, optB88-vdW, BEEF-vdW, 5 runs (60 to 64 atoms): 1,966 to 2,625 s each on 32 vCPUs (AMD EPYC, Intel Xeon).", "single points in VASP, in r²SCAN+rVV10, 6 runs (20 to 64 atoms): 1,867 to 6,760 s each on 32 vCPUs (AMD EPYC, Intel Xeon).", "single points in VASP, in rev-vdW-DF2, with spin, 2 runs (60 to 64 atoms): 513 s each on 32 vCPUs (AMD EPYC, Intel Xeon).", "single points in VASP, in rev-vdW-DF2, optB88-vdW, BEEF-vdW, 7 runs (20 to 36 atoms): 1,522 to 4,086 s each on 16 vCPUs (AMD EPYC, Intel Xeon).", "search over packings with the learned potential PET-MAD-S and D3, 6 runs (32 to 36 atoms): 144 to 253 s each on 16 vCPUs (AMD EPYC, Intel Xeon).", "single points in VASP, in rev-vdW-DF2, with spin (36 atoms): 561 s on 16 vCPUs (Intel Xeon)."]}